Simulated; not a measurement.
{"property": "nucleation of a metal on a surface: a small cluster, flat against heaped", "metal": "Au", "atoms": 2, "substrate": "α-cristobalite SiO₂(101) with 2.4 OSiMe₃ and 2.4 OH per nm²", "series": ["Au clusters on α-cristobalite SiO₂(101) with 2.4 OSiMe₃ and 2.4 OH per nm², by the number of atoms", "Clusters of 2 atoms on α-cristobalite SiO₂(101) with 2.4 OSiMe₃ and 2.4 OH per nm², by the metal", "Clusters of 2 Au atoms, by the substrate"], "slab": "The slab was cut from the bulk crystal, with two sheets of tetrahedra. Its lowest layers are held at the bulk's places, and their cut bonds are capped with H. Its top was annealed with the learned potential PET-MAD-S 1.6, and r²SCAN+rVV10 then chose among several forms. SiMe₃ took the place of H in half of the silanols. Its cell has 160 atoms. The groups are crowded, and this is one of several ways to place them.", "method": "Plane-wave PAW DFT, with a dipole correction, a 2×2 k-mesh and 0.03 eV of Gaussian smearing, from which the energies are extrapolated to none. r²SCAN+rVV10 (cutoff 570 eV) chose the structures. PBEsol (510 eV) and rev-vdW-DF2 (510 eV) relaxed those again wherever they give a value, with no wider search. All are on r²SCAN+rVV10's lattice. HSE06+D3(BJ) (510 eV) gives single points on r²SCAN+rVV10's structures. In the DFT code each final energy had a search for lower electronic states with collinear spins, which doesn't try every magnetic order. There is no spin–orbit, zero-point or thermal term, and no vibrations were calculated. The free atom is in each method's lowest state, which needn't be the real atom's.", "search": "The learned potentials PET-MAD-S v1.6.0 and PET-OMat-S v1.0.0 (with D3) and a third one relaxed 406 random, grown and altered starts, some of them as deep as the lone adatom, and any that split or came within 4.3 Å of its periodic image was dropped. r²SCAN+rVV10 at 450 eV on a 1×1 k-mesh shifted off Γ began to relax 32 of their low structures, and went on with 10, of which 5 had the full settings. A potential also chose some of the relaxations' steps, but every structure here ends on DFT's own forces (at most 0.06 eV/Å, or 0.08 in the other relaxed methods).", "definitions": "A cluster is heaped if an atom sits on top of others, or stands over 1.2 Å above one and clearly further from the slab, so an upright one counts. Any other is called flat, and can be tilted, puckered or even three-dimensional. Either may be a saddle. One under which a bond of the slab has parted counts apart, as reacted. Reactions, alloying and defects weren't searched for. But for their difference, the energies are of the lower of flat and heaped, and a positive binding is a gain.", "known_errors": "This method missed our own marks against measurements. In r²SCAN+rVV10, dimers' binding on metals had a median error of 47% (0.09 eV; always guessing the measured median gives 34%), too strong in 6 of 14, with the right sign in 10 of 11 changes over 0.1 eV. Lone atoms' binding, nearly all on metals, had a median error of 26% (0.53 eV; always guessing the measured median gives 15%), too strong in 21 of 26, with the right sign in 48 of 62 changes over 0.1 eV. Whether the flat cluster of six is the lower gave the observed wetting in 50 of 59 pairs, and wrongly said 'wets' in 9 and 'does not wet' in 0, while guessing that metals alone are wetted gets 50. No nitride, silica or passivated face was among these. A search of twice the effort from another seed, on 25 random pairs of this sort, ended over 0.1 eV lower for 8 of 129 structures and as much higher for 1 (by at most 1.2 eV, or 11% of that one's binding against free atoms). It found 6 forms that the first hadn't, and missed 3. With a denser mesh (and a metal one layer thicker) or a wider sheet, the binding per atom of 12 clusters of four against free atoms moved by at most 0.09 eV (2%). Heaped less flat moved by at most 0.11 eV (10% of its mean size), but for one case whose new search missed the lowest heap, by 2.0 eV.", "doubts": ["Some of these results are doubtful; see the notes after them."], "energies_eV": {"heaped less flat, for the whole cluster (positive if flat is lower)": {"r²SCAN+rVV10": 0.42, "PBEsol": 0.56, "rev-vdW-DF2": 0.27, "HSE06+D3(BJ)": 0.29}, "binding per atom, against lone adatoms": {"r²SCAN+rVV10": 1.45, "PBEsol": 1.64, "rev-vdW-DF2": 1.37, "HSE06+D3(BJ)": 1.31}, "binding of the last atom, against a lone adatom": {"r²SCAN+rVV10": 2.9, "PBEsol": 3.28, "rev-vdW-DF2": 2.75, "HSE06+D3(BJ)": 2.63}, "energy per atom over the bulk metal": {"r²SCAN+rVV10": 1.69, "PBEsol": 1.67, "rev-vdW-DF2": 1.54}, "binding per atom, against free atoms": {"r²SCAN+rVV10": 2.13, "PBEsol": 2.06, "rev-vdW-DF2": 1.83, "HSE06+D3(BJ)": 1.83}}, "agreement_on_the_sign": {"heaped less flat, for the whole cluster (positive if flat is lower)": "all 4 methods agree", "binding per atom, against lone adatoms": "all 4 methods agree"}, "structures_in_r²SCAN+rVV10": {"surface_cell_ang": [[12.86, 0.0], [-2.05, 12.69]], "flat": {"shape": "a line", "raised_atoms": 0, "distances_between_neighbours_ang": [2.48], "each_atom's_nearest_in_the_slab_ang": ["H 2.12, H 2.17, C 2.56", "O 2.24, H 2.28, H 2.35"], "heights_over_the_clean_slab's_highest_atom_but_H_ang": [-1.25, -1.92], "largest_move_of_a_slab_atom_but_H_ang": 0.96, "bader_charge_e": -0.06, "atoms'_Hirshfeld_moments_muB": [0.0, 0.0], "moment_of_the_cell_muB": 0.0, "highest_filled_and_lowest_empty_level_on_the_mesh_from_the_vacuum_eV": [-5.96, -1.65], "binding_within_the_cluster_lifted_off_and_frozen_eV": 2.47, "binding_of_that_frozen_cluster_to_the_slab_eV": 1.8, "distance_to_its_periodic_image_ang": 11.2, "atoms_from_its_middle_ang": ["Au -0.61 -1.03 0.33", "Au 0.61 1.03 -0.33"], "nearest_slab_atoms_ang": ["H -1.15 -3.04 -0.06", "H -1.74 -2.41 1.57", "O 1.88 2.73 -1.04", "H -1.53 1.33 -1.06", "H 1.34 -1.02 -1.26", "C -1.80 -3.24 0.83", "H 3.35 0.97 -0.23", "H -1.30 3.07 0.52", "H -3.30 -1.10 -0.80", "H 3.00 -0.56 0.56", "H 1.82 2.40 2.06", "H 0.42 3.41 1.71", "O -2.19 1.62 -1.73", "C 3.67 0.30 0.57", "O 1.97 -1.64 -1.65", "C 1.51 3.40 1.75", "H -1.37 -4.11 1.33", "Si 2.06 2.91 -2.67", "Si 2.31 3.90 0.15"]}, "heaped": {"shape": "a line", "raised_atoms": 1, "distances_between_neighbours_ang": [2.48], "each_atom's_nearest_in_the_slab_ang": ["O 2.21", "H 2.33, H 2.54"], "heights_over_the_clean_slab's_highest_atom_but_H_ang": [-1.89, -0.54], "largest_move_of_a_slab_atom_but_H_ang": 1.16, "bader_charge_e": -0.02, "atoms'_Hirshfeld_moments_muB": [0.0, 0.0], "moment_of_the_cell_muB": 0.0, "highest_filled_and_lowest_empty_level_on_the_mesh_from_the_vacuum_eV": [-5.87, -2.77], "binding_within_the_cluster_lifted_off_and_frozen_eV": 2.47, "binding_of_that_frozen_cluster_to_the_slab_eV": 1.38, "distance_to_its_periodic_image_ang": 11.0, "atoms_from_its_middle_ang": ["Au -0.53 0.89 -0.67", "Au 0.53 -0.89 0.67"], "nearest_slab_atoms_ang": ["O -1.57 2.24 -2.10", "H 1.49 -0.82 -1.44", "H -1.17 -2.75 0.42", "H -1.65 3.18 -1.91", "H 3.02 0.44 0.94", "H -2.94 -0.75 -0.95", "H 1.23 2.51 1.17", "O -0.90 0.28 -3.66", "H 3.31 -2.34 0.77", "O 2.13 -0.77 -2.18", "Si -1.73 1.65 -3.65", "H -1.98 3.57 0.59", "H -2.17 -2.53 1.84"]}}, "states_in_HSE06+D3(BJ)": {"flat": {"moment_of_the_cell_muB": 0.0, "highest_filled_and_lowest_empty_level_on_the_mesh_from_the_vacuum_eV": [-6.17, -1.24]}, "heaped": {"moment_of_the_cell_muB": 0.0, "highest_filled_and_lowest_empty_level_on_the_mesh_from_the_vacuum_eV": [-6.18, -2.34]}, "clean slab": {"band_edges_from_the_vacuum_on_a_2x2_mesh_through_Gamma_eV": [-7.51, -0.78]}, "D3's_part_of_heaped_less_flat_which_can_jump_with_coordination_eV": 0.04}, "lone_adatom": {"binding_against_the_free_atom_eV": {"r²SCAN+rVV10": 0.68, "PBEsol": 0.42, "rev-vdW-DF2": 0.46, "HSE06+D3(BJ)": 0.52}, "in_r²SCAN+rVV10": {"each_atom's_nearest_in_the_slab_ang": ["H 2.34, O 2.53"], "heights_over_the_clean_slab's_highest_atom_but_H_ang": [-1.78], "largest_move_of_a_slab_atom_but_H_ang": 0.55, "bader_charge_e": 0.01, "atoms'_Hirshfeld_moments_muB": [0.7], "moment_of_the_cell_muB": 1.0, "highest_filled_and_lowest_empty_level_on_the_mesh_from_the_vacuum_eV": [-5.14, -3.98]}}, "free_atom's_unpaired_electrons": {"r²SCAN+rVV10": 1.0, "PBEsol": 1.0, "rev-vdW-DF2": 1.0, "HSE06+D3(BJ)": 1.0}, "bulk_metal_cohesive_energy_eV": {"r²SCAN+rVV10": 3.82, "PBEsol": 3.73, "rev-vdW-DF2": 3.37}, "clean_slab_in_r²SCAN+rVV10": {"band_edges_from_the_vacuum_on_a_2x2_mesh_through_Gamma_eV": [-6.86, -0.93]}, "notes_on_the_results": {"doubts": ["Under the lone adatom, a slab atom over 4.5 Å away moved by 0.4 Å, so its energy may include a change of the surface itself.", "The lone adatom lies 1.8 Å below the slab's highest atom but H, and so in the surface or a hollow of it.", "Under the flat cluster, a slab atom over 4.5 Å away moved by 0.7 Å, so its energy may include a change of the surface itself.", "An atom of the flat cluster lies 1.9 Å below the slab's highest atom but H, and so in the surface or a hollow of it.", "Under the heaped cluster, a slab atom over 4.5 Å away moved by 1.1 Å, so its energy may include a change of the surface itself.", "An atom of the heaped cluster lies 1.9 Å below the slab's highest atom but H, and so in the surface or a hollow of it."]}, "run_times": ["relaxations with a learned potential, and not DFT, 6 runs (161 to 162 atoms): 1 to 18 s each on one shared H100.", "search for a cluster's structures on the learned potential PET-MAD-S v1.6.0, 2 runs (161 to 162 atoms): 493 to 1,831 s each on 8 vCPUs (AMD EPYC, Intel Xeon).", "search for a cluster's structures on the learned potential PET-OMat-S v1.0.0, 2 runs (161 to 162 atoms): 730 to 1,402 s each on 8 vCPUs (AMD EPYC, Intel Xeon).", "r²SCAN+rVV10 points of a first look at a cluster, in the DFT code, 11 runs (161 to 162 atoms): 12 to 23 s each on one H100.", "r²SCAN+rVV10 points of a first look at a cluster (first steps chosen on PET-MAD-S v1.6.0, corrected to them), in the DFT code, 14 runs (161 to 162 atoms): 21 to 55 s each on one H100.", "r²SCAN+rVV10 points of a first look at a cluster (first steps chosen on PET-OMat-S v1.0.0, corrected to them), in the DFT code, 15 runs (161 to 162 atoms): 20 to 42 s each on one H100.", "r²SCAN+rVV10 points that relax a cluster (first steps chosen on PET-MAD-S v1.6.0, corrected to them), in the DFT code, 2 runs (161 to 162 atoms): 21 to 31 s each on one H100.", "r²SCAN+rVV10 points that relax a cluster (first steps chosen on PET-OMat-S v1.0.0, corrected to them), in the DFT code, 2 runs (162 atoms): 24 to 49 s each on one H100.", "r²SCAN+rVV10 points that relax a cluster, in the DFT code, 6 runs (161 to 162 atoms): 12 to 17 s each on one H100.", "r²SCAN+rVV10 points that relax a cluster, with the search for lower states (first steps chosen on PET-MAD-S v1.6.0, corrected to them), in the DFT code, 4 runs (162 atoms): 34 to 42 s each on one H100.", "r²SCAN+rVV10 points that relax a cluster, with the search for lower states, in the DFT code, 3 runs (161 to 162 atoms): 24 to 27 s each on one H100.", "search for a cluster's structures at the lone adatom's depth, on the learned potential PET-MAD-S v1.6.0, 3 runs (162 atoms): 352 to 518 s each on 16 vCPUs (AMD EPYC, Intel Xeon).", "search for a cluster's structures at the lone adatom's depth, on the learned potential PET-OMat-S v1.0.0, 3 runs (162 atoms): 286 to 459 s each on 16 vCPUs (AMD EPYC, Intel Xeon).", "PBEsol points that relax a cluster, with the search for lower states (first steps chosen on PET-MAD-S v1.6.0, corrected to them), in the DFT code, 2 runs (162 atoms): 35 to 52 s each on one H100.", "rev-vdW-DF2 points that relax a cluster, with the search for lower states (first steps chosen on PET-MAD-S v1.6.0, corrected to them), in the DFT code, 2 runs (162 atoms): 42 to 49 s each on one H100.", "HSE06+D3(BJ) single point of a cluster on its slab, with the search for lower states, in the DFT code, 3 runs (161 to 162 atoms): 55 to 64 s each on one H100.", "r²SCAN+rVV10 single points of a cluster lifted off its slab, with the search for lower states, in the DFT code, 2 runs (2 atoms): 10 to 12 s each on one H100.", "r²SCAN+rVV10 relaxation of a clean slab (160 atoms): 491 s on 16 vCPUs (Intel Xeon).", "test of whether clusters break a slab's bonds, on the learned potential PET-MAD-S v1.6.0 (164 atoms): 407 s on 4 vCPUs (AMD EPYC).", "test of whether clusters break a slab's bonds, on the learned potential PET-OMat-S v1.0.0 (164 atoms): 510 s on 4 vCPUs (AMD EPYC).", "drawing of a cluster's random starts, 14 runs (161 to 166 atoms): 3 to 4 s each on 4 vCPUs (AMD EPYC).", "PBEsol relaxation of a clean slab, 2 runs (160 atoms): 266 to 339 s each on 16 vCPUs (Intel Xeon).", "PBEsol points that relax a cluster, with the search for lower states, in the DFT code (161 atoms): 28 s on one H100.", "rev-vdW-DF2 relaxation of a clean slab, 2 runs (160 atoms): 228 to 1,029 s each on 16 vCPUs (AMD EPYC, Intel Xeon).", "rev-vdW-DF2 points that relax a cluster, with the search for lower states, in the DFT code (161 atoms): 42 s on one H100.", "r²SCAN+rVV10 single point of a clean slab, with the search for lower states, in the DFT code (160 atoms): 132 s on 16 vCPUs (AMD EPYC).", "r²SCAN+rVV10 states of a free atom in the DFT code (1 atoms): 41 s on 8 vCPUs (AMD EPYC).", "r²SCAN+rVV10 relaxation of a bulk metal in the DFT code (1 atoms): 11 s on 8 vCPUs (AMD EPYC).", "r²SCAN+rVV10 single point of a clean slab, for its band edges, in the DFT code (160 atoms): 9 s on one H200.", "PBEsol single point of a clean slab, with the search for lower states, in the DFT code (160 atoms): 150 s on 16 vCPUs (AMD EPYC).", "PBEsol states of a free atom in the DFT code (1 atoms): 11 s on 8 vCPUs (AMD EPYC).", "PBEsol relaxation of a bulk metal in the DFT code (1 atoms): 8 s on 8 vCPUs (AMD EPYC).", "rev-vdW-DF2 single point of a clean slab, with the search for lower states, in the DFT code (160 atoms): 121 s on 16 vCPUs (AMD EPYC).", "rev-vdW-DF2 states of a free atom in the DFT code (1 atoms): 26 s on 8 vCPUs (AMD EPYC).", "rev-vdW-DF2 relaxation of a bulk metal in the DFT code (1 atoms): 9 s on 8 vCPUs (AMD EPYC).", "HSE06+D3(BJ) single point of a clean slab, with the search for lower states, in the DFT code (160 atoms): 59 s on one H200.", "HSE06+D3(BJ) states of a free atom in the DFT code (1 atoms): 36 s on 8 vCPUs (AMD EPYC).", "HSE06+D3(BJ) single point of a clean slab, for its band edges, in the DFT code (160 atoms): 12 s on one H200."]}